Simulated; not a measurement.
{"formula": "Zr3IrGa5", "space_group": "P-62m", "property": "orbital make-up of the electronic states", "method": {"name": "r²SCAN, with Löwdin's projections of the states", "program": "our DFT code", "known_error": "In our tests on 61 crystals, our DFT code and VASP agreed within 0.05 eV on a centre and 1 point on a share nine times in ten, but another choice of orbitals often changes a share by 10 to 60% of itself, and typically moves a centre by 0.1 eV, or by 0.3 for an early metal's d and 0.7 for a metal's p."}, "notes": ["Our DFT code projects the states on free atoms' orbitals, made orthogonal by Löwdin's method, and our own script averages over energy, so counts and shares are approximate.", "A shell's centre is the mean energy of the middle 80% of its filled states, over all its element's atoms, and its marks are the means around their 10% and 90% points. Its count includes its share of the bonds, so a formally empty shell has one too.", "Energies are from the Fermi level, and states are counted down to −12 eV, or −17 for Zr 4d, Ga 4s and Ga 4p. A shell may have gaps between its marks, so its centre is a mean and needn't be a level. Weight in a distant band can pull a mark far out, and the centre too.", "Densities of states are of both spins, and are converged to about 5%, except beside narrow peaks and in dips. Those at the Fermi level are averaged over about 0.1 eV, so beside a steep edge they take in its tail.", "The rest of the states lies in shells that aren't named, such as most elements' outer s, or in no orbital, as between the atoms. Most metals' empty p shells aren't projected on, so their neighbours' counts and shares take in part of that weight.", "These states are calculated without spin–orbit coupling, which would split Ir 5d."], "values": {"filled_shells": {"Zr 4d": {"electrons_per_atom": 3.0, "centre_eV": -2.6, "lower_mark_eV": -6.5, "upper_mark_eV": -0.6}, "Ir 5d": {"electrons_per_atom": 8.0, "centre_eV": -3.6, "lower_mark_eV": -5.3, "upper_mark_eV": -1.9}, "Ga 4s": {"electrons_per_atom": 1.0, "centre_eV": -7.71, "lower_mark_eV": -10.2, "upper_mark_eV": -3.7}, "Ga 4p": {"electrons_per_atom": 2.3, "centre_eV": -3.82, "lower_mark_eV": -8.2, "upper_mark_eV": -1.4}}, "states_at_the_fermi_level_per_eV_per_atom": 0.33, "mean_states_per_eV_per_atom_in_ranges_from_the_fermi_level": {"−1.5 to 0 eV": 0.32, "−0.3 to 0 eV": 0.32, "0 to 0.3 eV": 0.46, "0 to 1.5 eV": 0.56}, "shares_at_the_fermi_level_percent": {"Zr 4d": 70, "Ga 4p": 17, "Ir 5d": 8, "Ga 4s": 1, "the rest": 4}, "states_at_the_fermi_level_per_eV_per_atom_of_its_element": {"Zr 4d": 0.69, "Ir 5d": 0.22, "Ga 4s": 0.009, "Ga 4p": 0.099}}, "structure": {"cell": {"a": 6.672, "c": 4.045}, "sites": [["Zr", "3f", 0.41, 0, 0], ["Ir", "1a", 0, 0, 0], ["Ga", "2d", "1/3", "2/3", 0.5], ["Ga", "3g", 0.7536, 0, 0.5]], "relaxed_in": "r²SCAN", "starting_structure": "a guess, made by putting other elements into another crystal's structure, and relaxing or resizing it with learned potentials"}, "ground_state": {"method": "r²SCAN", "program": "our DFT code", "energy_above_hull_meV_per_atom": 0, "magnetic_order": "none"}, "notes_on_the_results": {"notes": ["Within 1.5 eV of the Fermi level the density of states, per eV and atom and averaged over about 0.1 eV, is highest (0.78) at +0.40 eV. Within 1.5 eV of the Fermi level it is lowest (0.19) at −0.55 eV."]}, "run_times": {"this_property": ["Our DFT code, r²SCAN single point with density of states (9 atoms, 324 k-points, 2,304-point k-mesh for the density of states): 24 s on 16 vCPUs (AMD EPYC)."]}}